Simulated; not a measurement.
{"series": "Thermal ALD on β-Mo₂N(001) from MoF6", "what_changes": "the co-reactant", "about": "These values are gathered from the members' own records, and the series may have further members that aren't given here. A pair of members is compared in the methods that have both. The methods disagree on it if two put it in opposite orders, each by more than any stated margin, and it's otherwise too close to tell if one is within that margin. Signs are counted likewise. A percentage is null where the mean size is within the margin. Agreement between methods doesn't show that they're right.", "quantities": [{"quantity": "the width of the film's window of self-limited growth up to 400 °C, in K (25 for each temperature in it)", "methods_and_checks": ["Our own mean-field simulations of thermal ALD on one face of the film, every 25 °C from 50 to 650 °C, with rate constants from plane-wave DFT: rev-vdW-DF2's structures and vibrations, and each functional's single points. Doses are 10 Pa of the precursor for 2 s and 100 Pa of each co-reactant for 10 s. optB88-vdW is close kin to rev-vdW-DF2, and RPBE has no dispersion, which can give a molecule a false barrier to landing. The model has only the film's own surface and buries free carbon only where a quantity says so, so it can miss the decomposition that ends a real window. It assumes that by-products never return, so that an uphill cycle can run, that a dose of Si or B limits itself, and that just one layer of a compound film can react in a cycle, and mixes freely. It also assumes that H and a co-reactant's own species don't crowd the precursor's, though in DFT's layers they do. Many windows rest on that, so a note gives rev-vdW-DF2's value with shared crowding where it differs. Each cycle has its own list of steps, whose choice can change a carbon-bearing precursor's growth hundreds of times, and decide whether there is any. A full layer can jam, since a step's products need their whole size in it, which can give a false lack of growth. Growth can be very sensitive to those sizes: making one residue 7% smaller cut one cycle's a hundredfold, and giving fragments that differ only in H their own sizes, in place of one, moved some onsets by over 200 K, in several functionals alike. Growth counts as the film's where it's near its composition, the precursor doesn't go on depositing with its residues, and no one foreign solid stays favoured, with over one atom a nm² of its foreign elements on the face, through all the doses (in unlimited growth, the precursor's) of the last cycle, or of most of the last ones where they swing. One usually is after some dose, so a real film may be impure. Growth doesn't count as self-limited where a longer dose of the precursor, or of a co-reactant with Al or Zn, was found to raise the deposit steeply, to several layers. All four functionals put every checked deposition from a halide, a carbonyl or RuO4 too far uphill, by about half of its enthalpy's mean size, so a lack of growth, or etching, may be false even where they agree. This model missed our pass mark against published processes (70% of each outcome right, and temperatures within 50 K, better than guessing their median and 75% in order). So did an earlier version, whose cases guided its changes. It ran at its own doses, on flat faces, and is fitted to no case, but wasn't built blind to any. Growth counted, self-limited or not, at any temperature that the paper tried, unless one foreign solid stayed favoured. The figures are rev-vdW-DF2's. Its new cases are too few for a pass. Of 6 processes that grew the metal, it grew it in 3, but all of those are just old cases with one more dose. In 6 that grew an oxide or a nitride, it grew no metal, but nothing else either. For 7 precursors, its temperatures of decomposition were a mean 219 K from the published ones (42% of the absolute temperature; +162 K with its sign), or 120 K (23%; +40 K) if their carbon can become graphite, against 85 K for guessing their median. Many of the published ones are only upper bounds, and one is disputed. On the old cases, which are no test of the changes, it grew the metal in 19 of the 24 that did (RPBE in 4, and rev-vdW-DF2 in 2 if every adsorbate crowds every other), and wrongly in 3 of the 11 that didn't. It was off by 78 K (16%; +58 K) in 18 lowest reported temperatures of growth, against 47 K for guessing, and by 267 K (50%; +255 K) in 8 of decomposition, or 126 K (24%; +37 K) with graphite, against 86 K. Temperatures outside 50 to 650 °C count as those ends, and without graphite 9 of the 15 precursors didn't decompose below 650 °C. Most of the processes that grew the metal burn the ligands of Ru, Rh or Ir, and none confirms the model's growth from a chloride, or of a silicide or an aluminide. The model also missed our pass mark on published processes for Co, Cu, Ni, Pt, W and four nitrides, with no silicide or aluminide among them. They were listed beforehand, but the model was then changed after runs on closely related cycles, and a few weren't calculated. In rev-vdW-DF2 it grew the metal in 13 of 15 that did (7 if every adsorbate crowds every other, and 4 in RPBE), though two of those were only a Cu precursor's own decomposition. The count stayed at 13 until more of nitrogen's steps were added, which made it 14, but that came after these results had been seen, so the gain is no test. It grew the metal in just 2 of 12 more that had been set aside as poorer tests. It grew a conducting nitride in 2 of 10 that did, and only from 450 °C. Of 28 that gave an oxide, another nitride or nothing, it wrongly grew the conductor in 11 (4 with that crowding), and nothing in 14. With O₂ or O₃ as the only co-reactant, all 12 processes of Co, Cu, Ni and W really gave oxides, but it gave the metal in 7. It was off by a mean 122 K (23% of the absolute temperature; +89 K with its sign) in 11 lowest reported temperatures of growth, most of all on the nitrides, against 79 K for guessing their median. In 11 temperatures of decomposition, many only bounds and none on Cu or Ni, it was off by 264 K (51%; +264 K), or 135 K (26%; +84 K) with graphite, against 66 K. Those figures count as 650 °C the 2 that didn't grow below that, and the 7 that didn't decompose (1 with graphite)."], "members": [{"member": "(CH3)2NNH2", "note": "On a nitride the model has only some of the states through which a real cycle may run, and the metal has to lose its halogens and organic ligands before it joins the film. That can decide the outcome, so a lack of growth may be false.", "rev-vdW-DF2": 0.0, "r²SCAN+rVV10": 0.0, "optB88-vdW": 0.0, "RPBE": 0.0}, {"member": "(CH3)3CNH2", "note": "On a nitride the model has only some of the states through which a real cycle may run, and the metal has to lose its halogens and organic ligands before it joins the film. That can decide the outcome, so a lack of growth may be false.", "rev-vdW-DF2": 0.0, "r²SCAN+rVV10": 0.0, "optB88-vdW": 0.0, "RPBE": 0.0}, {"member": "H2 and then NH3", "note": "On a nitride the model has only some of the states through which a real cycle may run, and the metal has to lose its halogens and organic ligands before it joins the film. That can decide the outcome, so a lack of growth may be false. In rev-vdW-DF2 a deposit of another composition grows at 625 to 650 °C, which doesn't count as the film. At 625 °C the solids gain 0.94 N for each Mo. Near or below the simulated amounts of N*, DFT's layers rebuild the face or react, so their saturation is unsure, and a real face may go on reacting.", "rev-vdW-DF2": 0.0, "r²SCAN+rVV10": 0.0, "optB88-vdW": 0.0, "RPBE": 0.0}, {"member": "N2H4", "note": "On a nitride the model has only some of the states through which a real cycle may run, and the metal has to lose its halogens and organic ligands before it joins the film. That can decide the outcome, so a lack of growth may be false. In rev-vdW-DF2 a deposit of another composition grows at 625 to 650 °C, which doesn't count as the film. At 625 °C the solids gain 0.94 N for each Mo. Near or below the simulated amounts of N*, DFT's layers rebuild the face or react, so their saturation is unsure, and a real face may go on reacting.", "rev-vdW-DF2": 0.0, "r²SCAN+rVV10": 0.0, "optB88-vdW": 0.0, "RPBE": 0.0}, {"member": "NH3", "note": "On a nitride the model has only some of the states through which a real cycle may run, and the metal has to lose its halogens and organic ligands before it joins the film. That can decide the outcome, so a lack of growth may be false. In rev-vdW-DF2 a deposit of another composition grows at 625 to 650 °C, which doesn't count as the film. At 625 °C the solids gain 0.94 N for each Mo. Near or below the simulated amounts of N*, DFT's layers rebuild the face or react, so their saturation is unsure, and a real face may go on reacting.", "rev-vdW-DF2": 0.0, "r²SCAN+rVV10": 0.0, "optB88-vdW": 0.0, "RPBE": 0.0}, {"member": "NH3 and then H2", "note": "On a nitride the model has only some of the states through which a real cycle may run, and the metal has to lose its halogens and organic ligands before it joins the film. That can decide the outcome, so a lack of growth may be false. In rev-vdW-DF2 a deposit of another composition grows at 625 °C, which doesn't count as the film. At 625 °C the solids gain 0.8 N for each Mo. Near or below the simulated amounts of N*, DFT's layers rebuild the face or react, so their saturation is unsure, and a real face may go on reacting.", "rev-vdW-DF2": 0.0, "r²SCAN+rVV10": 0.0, "optB88-vdW": 0.0, "RPBE": 0.0}], "agreement": {"margin": 25.0, "all methods but RPBE": {"on_each_member's_sign": {"agree": 0, "disagree": 0, "too_close_to_tell": 6}, "on_each_pair's_order": {"agree": 0, "disagree": 0, "too_close_to_tell": 15}}, "all methods": {"on_each_member's_sign": {"agree": 0, "disagree": 0, "too_close_to_tell": 6}, "on_each_pair's_order": {"agree": 0, "disagree": 0, "too_close_to_tell": 15}}, "r²SCAN+rVV10 against rev-vdW-DF2": {"on_each_member's_sign": {"agree": 0, "disagree": 0, "too_close_to_tell": 6}, "on_each_pair's_order": {"agree": 0, "disagree": 0, "too_close_to_tell": 15}, "mean_difference": 0.0, "mean_absolute_difference_as_percent_of_the_mean_size": null, "mean_absolute_difference_in_changes_between_members_as_percent_of_their_mean_size": null}, "optB88-vdW against rev-vdW-DF2": {"on_each_member's_sign": {"agree": 0, "disagree": 0, "too_close_to_tell": 6}, "on_each_pair's_order": {"agree": 0, "disagree": 0, "too_close_to_tell": 15}, "mean_difference": 0.0, "mean_absolute_difference_as_percent_of_the_mean_size": null, "mean_absolute_difference_in_changes_between_members_as_percent_of_their_mean_size": null}, "RPBE against rev-vdW-DF2": {"on_each_member's_sign": {"agree": 0, "disagree": 0, "too_close_to_tell": 6}, "on_each_pair's_order": {"agree": 0, "disagree": 0, "too_close_to_tell": 15}, "mean_difference": 0.0, "mean_absolute_difference_as_percent_of_the_mean_size": null, "mean_absolute_difference_in_changes_between_members_as_percent_of_their_mean_size": null}}}]}